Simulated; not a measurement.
{"title": "S dissolved in RhSi, between its sites and at its vacancies", "series": ["Light impurities in RhSi, at Rh vacancies", "Light impurities in RhSi, at Si vacancies", "Light impurities in RhSi, between the sites", "S in silicides, at vacancies", "S in silicides, between the sites"], "method": "Plane-wave PAW DFT in VASP 6.6.1, in a neutral periodic cell of the ideal crystal, of fixed size, with no spin–orbit coupling. The supercells have no spin, though PBEsol tested the guest's main structures for a moment. The learned potentials PET-OMat-S 1.0 and PET-MAD-S 1.6 proposed structures and shaped the optimiser's steps, and give none of the values. r²SCAN relaxed them with quicker settings: a coarse 2×2×2 k-mesh, a smearing of 0.2 eV, a cutoff of 400 eV, and softer PAW datasets, some with fewer semicore shells. Those also gave the guest's force constants, by central differences with the host held still. Its final energies are single points at 500 eV, with the recommended or harder datasets, on a 5×5×5 mesh in the coarse mesh's density (Harris's energy), extrapolated from a smearing of 0.1 eV to none. For those each structure was given any symmetry that it had within 0.1 Å, and stretched to those datasets' lattice, which was relaxed at 800 eV. r²SCAN+rVV10, PBEsol and RPBE gave single points at those structures on the coarse mesh, stretched to each one's own lattice (for r²SCAN+rVV10 only to first order, by the pressure), and take r²SCAN's correction for the mesh and its force constants. Each relaxed its own gases and elements.", "search": "Each potential relaxed the guest from starts all over the crystal and within 2.8 Å of each vacancy, and shook the lowest forms. Forms with a neighbour of another element in the vacancy, and the guest at that neighbour's site, were also sought. r²SCAN screened the unlike low ones by single points, and relaxed the likeliest. A lower form can be missed, and the guest meets no other defect or guest. Twenty random cases were searched again, harder and from another seed but with the same potentials. They gave no lower interstitial, and one trap that was 0.04 eV lower. ", "definitions": "A solution energy is that of putting one guest atom in the crystal, in the lowest form found, and is positive where that costs energy. It's static unless it has the zero-point energies, of the guest and the gas alone. At a vacancy the guest may take the empty site or lie beside it, and the removed atom joins its own pure element (face-centred cubic Rh; diamond-cubic Si), so those energies are lower in a crystal that is poor in that element, and the sites are not for one equilibrium. A binding energy is that gained when an interstitial guest meets a vacancy that is already there. A solubility is the guests per host atom in equilibrium with 1 bar of each named gas, for an ideal gas and guests that don't meet. Above about −2 it only says how far the guest's activity must fall for the solution to be dilute, and any compound that the guest forms with the host would cap it. Values at a temperature count the guest's own harmonic vibrations and its equivalent places, but not the host's vibrations, expansion, melting or changes of phase, which can be worth a decade or two. A relaxation volume is the defect's swelling of the crystal at a fixed shape: the rise in the cell's pressure times its volume, over the bulk modulus for an even scaling of the perfect crystal. A free crystal's can differ much where the crystal is anisotropic or its atoms shift under pressure, and a small one even in sign. The strain energy is roughly what the even swelling would release, and hasn't been taken off.", "known_errors": "We found no sound measurement for this sort of guest and host, so these values are unchecked. In tests, a still finer mesh moved solution and binding energies by up to 0.07 eV (6%) in eight cases, harder datasets at 600 eV by up to 0.04 eV (1%) in six, and a self-consistent density moved five solution energies by up to 0.03 eV (1%). Seventeen metals' vacancies were within 3% of a second program's. The fine mesh's own correction can be 0.6 eV (20 to 60%), so the other methods, which borrow it, aren't wholly independent. The cell's size wasn't tested. Relaxation volumes come from the coarse mesh, and were up to 12% off for five interstitials, and probably about 20% for copper's vacancy, though one doubtful test gave 50%.", "host": {"name": "RhSi", "structure": "MnP type", "space_group": "Pnma (62)", "r²SCAN lattice constants, Å": [5.548, 3.093, 6.38], "r²SCAN bulk modulus, under a uniform stretch with no relaxation, GPa": 228, "supercell": "96 sites, about 11 Å or more from their images", "formation energy, eV per atom": {"r²SCAN": -0.84, "r²SCAN+rVV10": -0.85, "PBEsol": -0.89, "RPBE": -0.8}, "r²SCAN mean Bader charges, e": {"Rh": -0.83, "Si": 0.83}}, "forms": {"as an interstitial": {"solution energy, eV": {"from S₂ gas": {"static": {"r²SCAN": 3.02, "r²SCAN+rVV10": 2.93, "PBEsol": 2.91, "RPBE": 3.18}, "with zero-point energies": {"r²SCAN": 3.08, "r²SCAN+rVV10": 2.99, "PBEsol": 2.97, "RPBE": 3.24}}, "from H₂S, leaving H₂": {"static": {"r²SCAN": 3.84, "r²SCAN+rVV10": 3.75, "PBEsol": 3.88, "RPBE": 3.95}, "with zero-point energies": {"r²SCAN": 3.79, "r²SCAN+rVV10": 3.7, "PBEsol": 3.82, "RPBE": 3.9}}}, "agreement": "r²SCAN, r²SCAN+rVV10, PBEsol and RPBE put the static solution energy from S₂ gas from 2.91 to 3.18 eV, a spread of 9% of r²SCAN's value.", "log₁₀ of the solubility in this form": {"under S₂": {"100 °C": {"r²SCAN": -47.0, "r²SCAN+rVV10": -45.8, "PBEsol": -45.5, "RPBE": -49.2}, "400 °C": {"r²SCAN": -28.6, "r²SCAN+rVV10": -27.9, "PBEsol": -27.7, "RPBE": -29.8}, "800 °C": {"r²SCAN": -20.0, "r²SCAN+rVV10": -19.6, "PBEsol": -19.5, "RPBE": -20.7}}, "under H₂S and H₂": {"100 °C": {"r²SCAN": -54.9, "r²SCAN+rVV10": -53.7, "PBEsol": -55.4, "RPBE": -56.5}, "400 °C": {"r²SCAN": -31.9, "r²SCAN+rVV10": -31.3, "PBEsol": -32.2, "RPBE": -32.8}, "800 °C": {"r²SCAN": -21.1, "r²SCAN+rVV10": -20.7, "PBEsol": -21.3, "RPBE": -21.7}}}, "r²SCAN's lowest form": {"form": "The guest lies 1.22 Å from the nearest site, which is one of Si. Site with no atom of its own within 0.7 Å: Si (1.2 Å from the guest). An atom of Si (2.0 Å from the guest) lies off the sites, or shares one.", "guest's nearest atoms' distances, Å": {"Si": [2.04], "Rh": [2.17, 2.17, 2.18]}, "guest's Bader charge, e": -0.78, "guest's Bader volume, Å³": 14.5, "quanta of the guest's vibrations, meV": [50, 57, 58], "relaxation volume, Å³": 21.4, "strain energy of the fixed cell, eV": 0.25, "atoms around the guest (x y z from it, Å)": "Si 2.04 0.00 -0.04; Rh -0.54 1.94 -0.82; Rh -0.54 -1.94 -0.82; Rh -0.61 0.00 2.10; Si -1.61 0.00 -2.24; Si -2.38 1.61 0.93; Si -2.38 -1.61 0.93; Rh 2.26 1.82 -1.39; Rh 2.26 -1.82 -1.39; Rh 2.24 0.00 2.42; Si 1.21 3.22 0.25; Si 1.21 -3.22 0.25; Si 0.47 1.61 -3.04; Si 0.47 -1.61 -3.04"}}, "at the Rh vacancy": {"lone vacancy's formation energy, eV": {"r²SCAN": 2.95, "r²SCAN+rVV10": 3.01, "PBEsol": 2.87, "RPBE": 2.73}, "solution energy, with the making of the vacancy, eV": {"from S₂ gas": {"static": {"r²SCAN": 2.62, "r²SCAN+rVV10": 2.47, "PBEsol": 2.21, "RPBE": 2.63}, "with zero-point energies": {"r²SCAN": 2.65, "r²SCAN+rVV10": 2.51, "PBEsol": 2.25, "RPBE": 2.66}}, "from H₂S, leaving H₂": {"static": {"r²SCAN": 3.43, "r²SCAN+rVV10": 3.29, "PBEsol": 3.18, "RPBE": 3.4}, "with zero-point energies": {"r²SCAN": 3.35, "r²SCAN+rVV10": 3.21, "PBEsol": 3.1, "RPBE": 3.32}}}, "binding energy, eV": {"static": {"r²SCAN": 3.36, "r²SCAN+rVV10": 3.47, "PBEsol": 3.57, "RPBE": 3.28}, "with zero-point energies": {"r²SCAN": 3.39, "r²SCAN+rVV10": 3.5, "PBEsol": 3.6, "RPBE": 3.31}}, "agreement": "r²SCAN, r²SCAN+rVV10, PBEsol and RPBE put the static binding energy from 3.28 to 3.57 eV, a spread of 9% of r²SCAN's value.", "log₁₀ of the vacancies per host atom that would trap half of the guests": {"100 °C": {"r²SCAN": -46.2, "r²SCAN+rVV10": -47.7, "PBEsol": -49.1, "RPBE": -45.2}, "400 °C": {"r²SCAN": -26.0, "r²SCAN+rVV10": -26.8, "PBEsol": -27.5, "RPBE": -25.4}, "800 °C": {"r²SCAN": -16.6, "r²SCAN+rVV10": -17.1, "PBEsol": -17.6, "RPBE": -16.2}}, "in r²SCAN": {"form": "The guest is on a site of Rh, 0.65 Å from its centre.", "guest's nearest atoms' distances, Å": {"Si": [2.19, 2.19, 2.46, 2.65], "Rh": [2.38]}, "guest's Bader charge, e": -1.27, "guest's Bader volume, Å³": 17.8, "quanta of the guest's vibrations, meV": [32, 42, 42], "relaxation volume, Å³": 7.0, "strain energy of the fixed cell, eV": 0.03, "atoms around the guest (x y z from it, Å)": "Si -0.61 1.78 1.12; Si -0.61 -1.78 1.12; Rh -2.38 0.00 0.05; Si 1.53 0.00 1.92; Si -1.40 0.00 -2.26; Si 2.16 -1.57 -1.40; Si 2.16 1.57 -1.40; Rh 3.19 0.00 0.13; Rh 0.44 -3.22 -0.50; Rh 0.44 3.22 -0.50; Rh 0.39 1.56 -3.04; Rh 0.39 -1.56 -3.04"}}, "at the Si vacancy": {"lone vacancy's formation energy, eV": {"r²SCAN": 3.05, "r²SCAN+rVV10": 3.2, "PBEsol": 3.27, "RPBE": 2.77}, "solution energy, with the making of the vacancy, eV": {"from S₂ gas": {"static": {"r²SCAN": 0.74, "r²SCAN+rVV10": 0.58, "PBEsol": 0.64, "RPBE": 1.07}, "with zero-point energies": {"r²SCAN": 0.77, "r²SCAN+rVV10": 0.61, "PBEsol": 0.67, "RPBE": 1.1}}, "from H₂S, leaving H₂": {"static": {"r²SCAN": 1.55, "r²SCAN+rVV10": 1.4, "PBEsol": 1.6, "RPBE": 1.84}, "with zero-point energies": {"r²SCAN": 1.47, "r²SCAN+rVV10": 1.31, "PBEsol": 1.52, "RPBE": 1.76}}}, "binding energy, eV": {"static": {"r²SCAN": 5.34, "r²SCAN+rVV10": 5.55, "PBEsol": 5.55, "RPBE": 4.88}, "with zero-point energies": {"r²SCAN": 5.36, "r²SCAN+rVV10": 5.58, "PBEsol": 5.58, "RPBE": 4.91}}, "agreement": "r²SCAN, r²SCAN+rVV10, PBEsol and RPBE put the static binding energy from 4.88 to 5.55 eV, a spread of 13% of r²SCAN's value.", "log₁₀ of the vacancies per host atom that would trap half of the guests": {"100 °C": {"r²SCAN": -73.0, "r²SCAN+rVV10": -76.0, "PBEsol": -75.9, "RPBE": -66.9}, "400 °C": {"r²SCAN": -40.9, "r²SCAN+rVV10": -42.5, "PBEsol": -42.4, "RPBE": -37.5}, "800 °C": {"r²SCAN": -25.9, "r²SCAN+rVV10": -27.0, "PBEsol": -26.9, "RPBE": -23.8}}, "in r²SCAN": {"form": "The guest is on a site of Si, 0.07 Å from its centre.", "guest's nearest atoms' distances, Å": {"Rh": [2.39, 2.39, 2.44, 2.51, 2.51, 2.53], "Si": [2.75, 2.75]}, "guest's Bader charge, e": -0.47, "guest's Bader volume, Å³": 14.4, "quanta of the guest's vibrations, meV": [31, 36, 39], "relaxation volume, Å³": 1.6, "strain energy of the fixed cell, eV": 0.0, "atoms around the guest (x y z from it, Å)": "Rh -1.01 1.61 1.45; Rh -1.01 -1.61 1.45; Rh 1.74 0.00 -1.71; Rh 1.74 1.58 0.87; Rh 1.74 -1.58 0.87; Rh -1.02 0.00 -2.31; Si -2.09 -1.60 -0.82; Si -2.09 1.60 -0.82; Si 0.00 -3.17 -0.07; Si 0.00 3.17 -0.07"}}}, "run_times": ["a perfect crystal, relaxed in r²SCAN in VASP, 4 runs (1 to 8 atoms): 74 to 798 s each on 32 vCPUs (AMD EPYC, Intel Xeon).", "a perfect crystal, relaxed in PBEsol in VASP, 3 runs (1 to 8 atoms): 35 to 871 s each on 32 vCPUs (AMD EPYC).", "a perfect crystal, relaxed in RPBE in VASP, 3 runs (1 to 8 atoms): 33 to 581 s each on 32 vCPUs (AMD EPYC, Intel Xeon).", "a perfect crystal, relaxed in r²SCAN+rVV10 in VASP, 3 runs (1 to 8 atoms): 77 to 952 s each on 32 vCPUs (AMD EPYC).", "a reference gas, relaxed in r²SCAN in VASP, with its vibrations, 3 runs (2 to 3 atoms): 197 to 384 s each on 16 vCPUs (AMD EPYC).", "a reference gas, relaxed in PBEsol in VASP, with its vibrations, 3 runs (2 to 3 atoms): 159 to 232 s each on 16 vCPUs (AMD EPYC).", "a reference gas, relaxed in RPBE in VASP, with its vibrations, 3 runs (2 to 3 atoms): 90 to 222 s each on 16 vCPUs (AMD EPYC, Intel Xeon).", "a reference gas, relaxed in r²SCAN+rVV10 in VASP, with its vibrations, 3 runs (2 to 3 atoms): 550 to 1,131 s each on 16 vCPUs (AMD EPYC, Intel Xeon).", "single points in r²SCAN and r²SCAN+rVV10 in VASP, with Bader charges by critic2, and r²SCAN's levels on the fine mesh, 10 runs (95 to 97 atoms): 2,313 to 6,377 s each on 32 vCPUs (AMD EPYC, Intel Xeon).", "a PBEsol single point in VASP, on the coarse mesh, 10 runs (95 to 97 atoms): 304 to 827 s each on 16 vCPUs (AMD EPYC, Intel Xeon).", "a RPBE single point in VASP, on the coarse mesh, 10 runs (95 to 97 atoms): 444 to 843 s each on 16 vCPUs (AMD EPYC, Intel Xeon).", "a search for forms and paths with the learned potential PET-OMat-S 1.0, which only proposes structures (97 atoms): 1,025 s on 8 vCPUs (AMD EPYC).", "a search for forms and paths with the learned potential PET-MAD-S 1.6, which only proposes structures (97 atoms): 1,654 s on 8 vCPUs (AMD EPYC).", "the choice of the next runs, with any further paths from the learned potential PET-OMat-S 1.0, 9 runs: 2 to 5 s each on 4 vCPUs (AMD EPYC, Intel Xeon).", "a r²SCAN single point in VASP, to screen a proposed structure, 83 runs (95 to 97 atoms): 287 to 788 s each on 16 vCPUs (AMD EPYC, Intel Xeon).", "a r²SCAN relaxation in VASP, with the guest's force constants, 3 runs (96 to 97 atoms): 1,066 to 1,346 s each on 32 vCPUs (AMD EPYC, Intel Xeon).", "a r²SCAN search for a saddle in VASP, with the guest's force constants and a descent to its ends, 6 runs (97 atoms): 826 to 5,808 s each on 32 vCPUs (AMD EPYC, Intel Xeon).", "a r²SCAN search for a saddle in VASP, from an elastic band, with the guest's force constants and a descent to its ends, 2 runs (97 atoms): 12,241 to 19,408 s each on 32 vCPUs (AMD EPYC, Intel Xeon).", "PBEsol single points in VASP, with and without spin, 4 runs (96 to 97 atoms): 928 to 1,326 s each on 16 vCPUs (AMD EPYC, Intel Xeon).", "a search for single sites' forms with the learned potential PET-MAD-S 1.6, which only proposes structures, 2 runs (95 atoms): 319 to 357 s each on 4 vCPUs (AMD EPYC).", "a search for single sites' forms with the learned potential PET-OMat-S 1.0, which only proposes structures, 2 runs (95 atoms): 219 to 347 s each on 4 vCPUs (AMD EPYC).", "a r²SCAN relaxation in VASP, 2 runs (95 atoms): 449 to 1,461 s each on 32 vCPUs (AMD EPYC, Intel Xeon).", "a search for the guest's forms at a vacancy with the learned potential PET-OMat-S 1.0, which only proposes structures, 4 runs (96 atoms): 163 to 438 s each on 8 vCPUs (AMD EPYC).", "a search for the guest's forms at a vacancy with the learned potential PET-MAD-S 1.6, which only proposes structures, 2 runs (96 atoms): 221 to 274 s each on 8 vCPUs (AMD EPYC)."]}